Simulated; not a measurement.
{"property": "segregation of a dopant, solute or vacancy to a planar fault", "host": "GaN", "host_structure": "zinc-blende", "fault": "intrinsic stacking fault on (1 1 1)", "guest": "As on a site of Ga, neutral", "series": ["Guests on sites of Ga at the intrinsic stacking fault on (1 1 1) in zinc-blende GaN"], "definition": "A segregation energy is that of the cell with the guest at a site, less that with it at the reference, 10.1 Å from the fault's middle. A negative one means that the fault binds the guest. The record is for this charge alone, which needn't be the stable one.", "method": "r²SCAN, with plane waves and PAW, in a fixed periodic cell of 192 sites, in which the faults lie 21 Å apart and the guest 11.0 Å from its images. The learned potential PET-MAD, which knows no charge, relaxed 24 starts, with the guest or its neighbours pushed off each site. r²SCAN relaxed every atom, from each ideal site, and from six pushes of the guest or a neighbour, shaken and without symmetry. The plane waves faded out smoothly about a cutoff of 510 eV, with Gaussian smearing of 0.01 eV, and energies are taken to zero width. The k-mesh was 2×2×1, shifted off Γ. The DFT code's search for lower electronic states ran on each final structure, and included magnetic ones. HSE06 and PBEsol repeated the main sites as single points on r²SCAN's structures, at 480 and 480 eV. The structures were scaled by 1.000 for PBEsol, which brings the pure host to that functional's own volume. There is no spin–orbit coupling, and no vibration or temperature. Neighbours are listed out to 2.38 Å, or to 1.22 times the nearest one's distance if that is more.", "known_errors": "No segregation energy has been checked against a measurement. Wider or longer cells moved ten guests' energies by 0.003 eV (3%) on average, and at most by 0.019. A search with about three times the starts, and harder shakes, changed one of 32 cases drawn at random by over 0.01 eV: an interstitial H, by 0.08. None of those guests had a lone pair.", "doubts": ["Some of these results are doubtful; see the notes after them."], "segregation_energy_on_the_site_nearest_the_fault's_middle_eV": {"r2SCAN": -0.13, "HSE06": -0.174, "PBEsol": -0.075}, "agreement": "The methods agree on the sign. They span 0.099, or 78% of their mean size.", "lowest_site_near_the_fault": {"height_ang": -4.87, "segregation_energy_eV": {"r2SCAN": -0.156, "HSE06": -0.231, "PBEsol": -0.049}}, "sites": [{"height_ang": 0.32, "segregation_energy_eV": {"r2SCAN": -0.13, "HSE06": -0.174, "PBEsol": -0.075}, "r2SCAN": {"without_the_guest": {"stacking": "hexagonal", "neighbours_ang": "4 N at 1.947", "bader_charge_e": 1.67}, "neighbours_ang": "2 N at 1.959, 1 N at 1.973", "move_off_the_site_ang": 0.04, "bader_charge_e": 1.34, "gap_on_a_mesh_that_misses_the_band_edges_eV": 1.24}}, {"height_ang": -2.27, "segregation_energy_eV": {"r2SCAN": -0.093, "HSE06": -0.15, "PBEsol": 0.002}, "r2SCAN": {"without_the_guest": {"stacking": "hexagonal", "neighbours_ang": "4 N at 1.948", "bader_charge_e": 1.66}, "neighbours_ang": "3 N at 1.951", "move_off_the_site_ang": 0.02, "bader_charge_e": 1.34, "gap_on_a_mesh_that_misses_the_band_edges_eV": 1.59}}, {"height_ang": 2.92, "segregation_energy_eV": {"r2SCAN": -0.121}, "r2SCAN": {"without_the_guest": {"stacking": "cubic", "neighbours_ang": "4 N at 1.947", "bader_charge_e": 1.66}, "neighbours_ang": "2 N at 1.961, 1 N at 1.972", "move_off_the_site_ang": 0.05, "bader_charge_e": 1.34, "gap_on_a_mesh_that_misses_the_band_edges_eV": 1.16}}, {"height_ang": -4.87, "segregation_energy_eV": {"r2SCAN": -0.156, "HSE06": -0.231, "PBEsol": -0.049}, "r2SCAN": {"without_the_guest": {"stacking": "cubic", "neighbours_ang": "4 N at 1.948", "bader_charge_e": 1.66}, "neighbours_ang": "3 N at 1.946", "move_off_the_site_ang": 0.02, "bader_charge_e": 1.33, "gap_on_a_mesh_that_misses_the_band_edges_eV": 1.65}}, {"height_ang": 8.11, "segregation_energy_eV": {"r2SCAN": -0.001}, "r2SCAN": {"without_the_guest": {"stacking": "cubic", "neighbours_ang": "4 N at 1.948", "bader_charge_e": 1.66}, "neighbours_ang": "3 N at 2.010, 1 N at 2.385", "move_off_the_site_ang": 0.01, "bader_charge_e": 1.3, "gap_on_a_mesh_that_misses_the_band_edges_eV": 1.08}}, {"height_ang": -10.06, "role": "the reference", "stands_at_eV": 0.0, "r2SCAN": {"without_the_guest": {"stacking": "cubic", "neighbours_ang": "4 N at 1.948", "bader_charge_e": 1.66}, "neighbours_ang": "3 N at 2.010, 1 N at 2.383", "move_off_the_site_ang": 0.01, "bader_charge_e": 1.3, "gap_on_a_mesh_that_misses_the_band_edges_eV": 1.11}}], "change_in_the_fault's_energy_for_each_percent_of_those_sites_mJ_per_m2": {"about": "It's an estimate for dilute guests spread at random, with no segregation. One part sums the energies on the 4 atomic planes of Ga nearest the fault, and is uncertain by about 0.4, from the reference alone. The other is from the fault's own stress, as each per cent changes the lattice by +0.107%, taken as alike along all axes.", "r2SCAN": -9.4, "its_parts": {"from_the_sites": -9.1, "from_the_lattice": -0.2}}, "relaxation_volume_at_the_reference_from_the_cell's_pressure_r2SCAN_ang3": 7.3, "clean_fault_r2SCAN": {"energy_mJ_per_m2": -52.3, "expansion_along_the_normal_ang": -0.007, "volume_for_each_site_ang3": 11.38}, "perfect_crystal_r2SCAN": {"space_group": "F-43m (216)", "unstrained_cell_to_which_the_indices_refer": {"a_ang": 4.499, "b_ang": 4.499, "c_ang": 4.499, "alpha": 90.0, "beta": 90.0, "gamma": 90.0}, "bulk_modulus_at_fixed_shape_and_sites_GPa": 196, "unstrained_gap_eV": 2.18}, "structures_r2SCAN": {"about": "The atoms are those nearest the guest, in Å from it, with z along the fault's normal.", "cell_ang": [[9.543, -5.51, 0.0], [0.0, 11.019, 0.0], [0.0, 0.0, 20.771]], "at_a_height_of_0.32_ang": ["As 0.000 0.000 0.000", "N 0.090 1.851 -0.636", "N 1.648 -0.847 -0.636", "N 0.124 0.073 1.968", "N -2.076 -1.198 -0.919", "Ga -1.546 -0.892 2.541", "Ga 1.594 -2.734 -0.019", "Ga -1.572 2.748 -0.019", "Ga 0.022 1.832 -2.627", "Ga 1.597 -0.896 -2.627", "Ga 0.065 1.910 2.600", "Ga 1.686 -0.898 2.600", "Ga -1.638 -2.786 -0.068", "Ga -3.233 -0.025 -0.068", "N -0.012 -0.007 -3.253", "Ga 1.665 2.806 -0.007", "Ga 3.263 0.040 -0.007", "Ga -1.659 -0.957 -2.694"], "at_the_reference": ["As 0.000 0.000 0.000", "N -0.001 -1.867 -0.745", "N -1.618 0.933 -0.745", "N 1.617 0.933 -0.746", "N -0.001 -0.001 2.383", "Ga 1.587 2.766 -0.006", "Ga 3.189 -0.009 -0.006", "Ga -1.588 2.766 -0.006", "Ga 1.602 -2.758 -0.005", "Ga -3.190 -0.010 -0.005", "Ga -1.603 -2.758 -0.005", "Ga 1.600 -0.925 2.677", "Ga -0.001 1.848 2.677", "Ga -1.602 -0.925 2.677", "Ga 1.602 0.925 -2.684", "Ga 0.000 -1.850 -2.684", "Ga -1.602 0.924 -2.684"]}, "notes_on_the_results": {"doubts": ["The lowest form found isn't the same at every site, so a lower one may have been missed at some."]}, "run_times": ["r²SCAN relaxation of the perfect crystal, in the DFT code (2 atoms): 8 s on 8 vCPUs (AMD EPYC).", "r²SCAN relaxation of a fault, with single points of it and of the perfect crystal, in the DFT code (16 atoms): 32 s on 16 vCPUs (AMD EPYC).", "a search of a guest's sites and forms on the learned potential PET-MAD (192 atoms): 136 s on 16 vCPUs (AMD EPYC).", "r²SCAN runs of the wide cell without a guest, in the DFT code, 2 runs (192 atoms): 18 to 72 s each on 16 vCPUs (AMD EPYC).", "r²SCAN relaxation and single point of a guest at one site, in the DFT code, 42 runs (192 atoms): 258 to 1,493 s each on 16 vCPUs (AMD EPYC, AMD EPYC 9755, AMD EPYC 9R45, Intel Xeon).", "HSE06 single points on r²SCAN's structures, in the DFT code (192 atoms): 81 s on one H100.", "PBEsol search for the perfect crystal's volume, in the DFT code (2 atoms): 4 s on 8 vCPUs (AMD EPYC).", "PBEsol single points on r²SCAN's structures, in the DFT code, 4 runs (192 atoms): 200 to 432 s each on 16 vCPUs (Intel Xeon)."]}